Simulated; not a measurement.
{"formula": "SrPdBi", "space_group": "P6_3/mmc", "property": "plasma frequency and Fermi velocity", "method": {"name": "r²SCAN+rVV10", "program": "The DFT code and BoltzTraP2 26.3.1", "known_error": "In our tests on 28 metals, its plasma frequencies missed the measured ones by 13% in the median and were mostly too high, most of all in the magnets Fe and FeSn, at 1.7 and 2.6 times the measured."}, "notes": ["BoltzTraP2 interpolated the bands from 264 irreducible k-points. The sums over the Fermi surface are at 300 K, without spin–orbit coupling. The plasma frequency is Drude's, unscreened. All electrons are taken to have one mean free path λ, which isn't calculated. Correlations that make electrons heavier are left out.", "These are the figures of the magnetic order that is given, and can change much with that order."], "caution": "The crystal's structure or ground state is in some doubt; see the notes after the results.", "values": {"plasma_frequency_eV": 4.25, "rms_fermi_velocity_1e5_m_per_s": 4.48, "resistivity_times_mean_free_path_1e-16_ohm_m2": 16.0, "lowest_plasma_frequency_eV": 1.99, "highest_plasma_frequency_eV": 5.01, "resistivity_times_mean_free_path_along_best_axis_1e-16_ohm_m2": 12.8, "resistivity_times_mean_free_path_along_worst_axis_1e-16_ohm_m2": 32.3, "spin_polarisation_of_current_percent": -4}, "structure": {"cell": {"a": 4.652, "c": 9.061}, "sites": [["Sr", "2a", 0, 0, 0], ["Pd", "2c", "1/3", "2/3", 0.25], ["Bi", "2d", "1/3", "2/3", 0.75]], "relaxed_in": "r²SCAN+rVV10", "starting_structure": "a guess, made by putting other elements into another crystal's structure, and relaxing or resizing it with learned potentials"}, "ground_state": {"method": "r²SCAN+rVV10", "program": "dft", "energy_above_hull_meV_per_atom": 41, "magnetic_order": "ferromagnetic", "kind_of_order_is_decided_in_this_method": false}, "notes_on_the_results": {"notes": ["The plasma frequency is 5.01 eV in the ab plane and 1.99 along c, with a root mean square of 4.25.", "The resistivity times λ is 12.8 × 10⁻¹⁶ Ω m² in the ab plane and 32.3 along c, with a harmonic mean of 16.0.", "The mean plasma frequency is 2.95 eV for the majority spin and 3.06 eV for the minority spin, which add in squares. In these sums the two spins have 0.27 and 0.70 states per eV and atom, with root-mean-square velocities of 5.89 and 3.80 × 10⁵ m/s. With one relaxation time, the current's spin polarisation is 4%, in favour of the minority spin.", "The remaining notes are on the crystal's structure and ground state.", "The crystal lies 41 meV per atom above another structure of this formula, one built by analogy with a form of CaPdBi, in space group Pnma.", "The magnetic order is undecided, since the lowest states are too close to rank with confidence. DFT often gives a metal weak moments that the real one lacks, so this one's may not be real."]}, "run_times": {"this_property": ["r²SCAN+rVV10 single point with band energies, 5 runs (6 atoms, 726 k-points, spin-polarised): from 17 s (bands at 42 k-points) to 37 s (bands at 320 k-points) on 16 vCPUs (Intel Xeon), summing to 2.2 min.", "BoltzTraP2, band interpolation and Boltzmann transport, 3 runs (6 atoms, 10 bands): from 8 s (42 irreducible k-points) to 12 s (264 irreducible k-points) on 4 vCPUs (Intel Xeon), summing to 29 s.", "Together these used 37 vCPU-minutes."]}}